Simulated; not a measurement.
{"series": "O replaced by S, on bare α-Al₂O₃(1-102)", "what_changes": "the coverage", "about": "These values are gathered from the members' own records, and the series may have further members that aren't given here. A pair of members is compared in the methods that have both. The methods disagree on it if two put it in opposite orders, each by more than any stated margin, and it's otherwise too close to tell if one is within that margin. Signs are counted likewise. A percentage is null where the mean size is within the margin. Agreement between methods doesn't show that they're right.", "quantities": [{"quantity": "the mean energy of O(surface) + H₂S(g) → S(surface) + H₂O(g), in eV", "methods_and_checks": ["r²SCAN+rVV10, on the lowest structures that a search on learned potentials and DFT's relaxations found. A mean or a change counts from the starting surface. RPBE, rev-vdW-DF2 and HSE06 are single points on the r²SCAN+rVV10 structures and lattice, and of those only rev-vdW-DF2 has dispersion. The cell keeps the untreated lattice, so a modified layer can be strained. Energies have no zero-point, thermal or spin–orbit terms, and none is a barrier. These values haven't been checked against measurements."], "members": [{"member": "0.8 per nm², or 1/5 for each (1×1) cell of the unreconstructed face", "note": "The added atoms lie on the surface, and break none of its back bonds.", "r²SCAN+rVV10": 0.63, "RPBE": 0.61, "rev-vdW-DF2": 0.61, "HSE06": 0.56}, {"member": "1.6 per nm², or 2/5 for each (1×1) cell of the unreconstructed face", "note": "The added atoms lie on the surface, and break none of its back bonds.", "r²SCAN+rVV10": 0.65, "RPBE": 0.62, "rev-vdW-DF2": 0.62, "HSE06": 0.58}, {"member": "4.1 per nm², or 1 for each (1×1) cell of the unreconstructed face", "note": "The added atoms lie on the surface, and break none of its back bonds.", "r²SCAN+rVV10": 0.71, "RPBE": 0.67, "rev-vdW-DF2": 0.66, "HSE06": 0.65}, {"member": "6.6 per nm², or 8/5 for each (1×1) cell of the unreconstructed face", "note": "Back bonds broken in the cell, besides those of the atoms that were exchanged: 16. Added atoms that lie beneath a neighbour: 1. Atoms other than H, N, O, S and halogens that lie over 1.2 Å from the starting places that they best match: 7 Al (up to 5.2 Å; 2 lifted by over 1.5 Å, and at most 2.2). New bonds among the surface's own atoms: 6 Al–O.", "r²SCAN+rVV10": 0.77, "RPBE": 0.4, "rev-vdW-DF2": 0.67, "HSE06": 0.62}, {"member": "8.2 per nm², or 2 for each (1×1) cell of the unreconstructed face", "note": "Back bonds broken in the cell, besides those of the atoms that were exchanged: 23. Added atoms that lie beneath a neighbour: 1. Atoms other than H, N, O, S and halogens that lie over 1.2 Å from the starting places that they best match: 9 Al (up to 3.9 Å; 4 lifted by over 1.5 Å, and at most 2.2). With so many moved, another matching of the atoms could give far fewer broken and new bonds. New bonds among the surface's own atoms: 6 Al–O.", "r²SCAN+rVV10": 0.8, "RPBE": 0.42, "rev-vdW-DF2": 0.69, "HSE06": 0.63}, {"member": "12.3 per nm², or 3 for each (1×1) cell of the unreconstructed face", "note": "Back bonds broken in the cell, besides those of the atoms that were exchanged: 15. Added atoms that lie beneath a neighbour: 6. Atoms other than H, N, O, S and halogens that lie over 1.2 Å from the starting places that they best match: 9 Al (up to 4.1 Å; 5 lifted by over 1.5 Å, and at most 2.3). With so many moved, another matching of the atoms could give far fewer broken and new bonds. New bonds among the surface's own atoms: 1 Al–O.", "r²SCAN+rVV10": 0.84, "RPBE": 0.58, "rev-vdW-DF2": 0.74, "HSE06": 0.72}], "agreement": {"margin": 0.03, "all methods": {"on_each_member's_sign": {"agree": 6, "disagree": 0}, "on_each_pair's_order": {"agree": 4, "disagree": 8, "too_close_to_tell": 3}}, "RPBE against r²SCAN+rVV10": {"on_each_member's_sign": {"agree": 6, "disagree": 0}, "on_each_pair's_order": {"agree": 4, "disagree": 8, "too_close_to_tell": 3}, "mean_difference": -0.183, "mean_absolute_difference_as_percent_of_the_mean_size": 25.0, "mean_absolute_difference_in_changes_between_members_as_percent_of_their_mean_size": 194.9}, "rev-vdW-DF2 against r²SCAN+rVV10": {"on_each_member's_sign": {"agree": 6, "disagree": 0}, "on_each_pair's_order": {"agree": 11, "disagree": 0, "too_close_to_tell": 4}, "mean_difference": -0.0683, "mean_absolute_difference_as_percent_of_the_mean_size": 9.3, "mean_absolute_difference_in_changes_between_members_as_percent_of_their_mean_size": 45.5}, "HSE06 against r²SCAN+rVV10": {"on_each_member's_sign": {"agree": 6, "disagree": 0}, "on_each_pair's_order": {"agree": 11, "disagree": 0, "too_close_to_tell": 4}, "mean_difference": -0.107, "mean_absolute_difference_as_percent_of_the_mean_size": 14.5, "mean_absolute_difference_in_changes_between_members_as_percent_of_their_mean_size": 53.8}}}, {"quantity": "the rise of the vacuum level over the slab's inside, in eV", "methods_and_checks": [{"for": ["0.8 per nm², or 1/5 for each (1×1) cell of the unreconstructed face", "1.6 per nm², or 2/5 for each (1×1) cell of the unreconstructed face", "4.1 per nm², or 1 for each (1×1) cell of the unreconstructed face"], "about": "r²SCAN+rVV10, on the lowest structures that a search on learned potentials and DFT's relaxations found. A mean or a change counts from the starting surface. RPBE, rev-vdW-DF2 and HSE06 are single points on the r²SCAN+rVV10 structures and lattice, and of those only rev-vdW-DF2 has dispersion. The cell keeps the untreated lattice, so a modified layer can be strained. Energies have no zero-point, thermal or spin–orbit terms, and none is a barrier. These values haven't been checked against measurements."}, {"for": ["6.6 per nm², or 8/5 for each (1×1) cell of the unreconstructed face", "8.2 per nm², or 2 for each (1×1) cell of the unreconstructed face", "12.3 per nm², or 3 for each (1×1) cell of the unreconstructed face"], "about": "r²SCAN+rVV10, on the lowest structures that a search on learned potentials and DFT's relaxations found. A mean or a change counts from the starting surface. RPBE, rev-vdW-DF2 and HSE06 are single points on the r²SCAN+rVV10 structures and lattice, and of those only rev-vdW-DF2 has dispersion. The cell keeps the untreated lattice, so a modified layer can be strained. Energies have no zero-point, thermal or spin–orbit terms, and none is a barrier. These values haven't been checked against measurements. A rebuilt layer's shift of levels depends on the structure that its search ended in, which all the methods share. In 76 such layers a second search moved it by a mean 22% (0.24 eV) in r²SCAN+rVV10, and by up to 2 eV, with a change of sign. It moved 78 plain overlayers' shifts by a mean 4%, and seven of those by 0.05 to 0.5 eV."}], "members": [{"member": "0.8 per nm², or 1/5 for each (1×1) cell of the unreconstructed face", "r²SCAN+rVV10": 0.4, "RPBE": 0.38, "rev-vdW-DF2": 0.36, "HSE06": 0.4}, {"member": "1.6 per nm², or 2/5 for each (1×1) cell of the unreconstructed face", "r²SCAN+rVV10": 0.74, "RPBE": 0.71, "rev-vdW-DF2": 0.67, "HSE06": 0.75}, {"member": "4.1 per nm², or 1 for each (1×1) cell of the unreconstructed face", "r²SCAN+rVV10": 1.67, "RPBE": 1.6, "rev-vdW-DF2": 1.51, "HSE06": 1.68}, {"member": "6.6 per nm², or 8/5 for each (1×1) cell of the unreconstructed face", "r²SCAN+rVV10": 1.57, "RPBE": 1.52, "rev-vdW-DF2": 1.39, "HSE06": 1.6}, {"member": "8.2 per nm², or 2 for each (1×1) cell of the unreconstructed face", "r²SCAN+rVV10": 2.19, "RPBE": 2.12, "rev-vdW-DF2": 1.99, "HSE06": 2.24}, {"member": "12.3 per nm², or 3 for each (1×1) cell of the unreconstructed face", "r²SCAN+rVV10": 2.0, "RPBE": 1.93, "rev-vdW-DF2": 1.8, "HSE06": 2.03}], "agreement": {"margin": 0.03, "all methods": {"on_each_member's_sign": {"agree": 6, "disagree": 0}, "on_each_pair's_order": {"agree": 15, "disagree": 0}}, "RPBE against r²SCAN+rVV10": {"on_each_member's_sign": {"agree": 6, "disagree": 0}, "on_each_pair's_order": {"agree": 15, "disagree": 0}, "mean_difference": -0.0517, "mean_absolute_difference_as_percent_of_the_mean_size": 3.6, "mean_absolute_difference_in_changes_between_members_as_percent_of_their_mean_size": 3.0}, "rev-vdW-DF2 against r²SCAN+rVV10": {"on_each_member's_sign": {"agree": 6, "disagree": 0}, "on_each_pair's_order": {"agree": 15, "disagree": 0}, "mean_difference": -0.142, "mean_absolute_difference_as_percent_of_the_mean_size": 9.9, "mean_absolute_difference_in_changes_between_members_as_percent_of_their_mean_size": 9.4}, "HSE06 against r²SCAN+rVV10": {"on_each_member's_sign": {"agree": 6, "disagree": 0}, "on_each_pair's_order": {"agree": 15, "disagree": 0}, "mean_difference": 0.0217, "mean_absolute_difference_as_percent_of_the_mean_size": 1.5, "mean_absolute_difference_in_changes_between_members_as_percent_of_their_mean_size": 2.6}}}, {"quantity": "the mean energy of O(surface) + H₂S(g) → S(surface) + H₂O(g), with the RPA, in eV", "methods_and_checks": ["r²SCAN+rVV10, as for the other mean energy. The RPA is exact exchange and the random-phase approximation's correlation on PBEsol's orbitals, in the DFT code, as single points without spin on the r²SCAN+rVV10 structures, and rSE adds renormalised single excitations. The slabs have one shifted k-point, or 2×2 where that needed a large correction, and 10 Å or more of vacuum, and the response a cutoff of 200 eV, with the DFT code's own corrections for the mesh and that cutoff. A 2×2 mesh moved three such energies by at most 2%, and six with large corrections by 1 to 22% (about 0.02 eV at most). 400 eV moved three on Si(100) by about 1%. These values haven't been checked against measurements."], "members": [{"member": "0.8 per nm², or 1/5 for each (1×1) cell of the unreconstructed face", "r²SCAN+rVV10": 0.63, "RPA": 0.68, "RPA+rSE": 0.75}, {"member": "1.6 per nm², or 2/5 for each (1×1) cell of the unreconstructed face", "r²SCAN+rVV10": 0.65, "RPA": 0.7, "RPA+rSE": 0.77}, {"member": "4.1 per nm², or 1 for each (1×1) cell of the unreconstructed face", "r²SCAN+rVV10": 0.71, "RPA": 0.76, "RPA+rSE": 0.81}, {"member": "6.6 per nm², or 8/5 for each (1×1) cell of the unreconstructed face", "r²SCAN+rVV10": 0.77, "RPA": 0.79, "RPA+rSE": 0.91}, {"member": "8.2 per nm², or 2 for each (1×1) cell of the unreconstructed face", "r²SCAN+rVV10": 0.8, "RPA": 0.8, "RPA+rSE": 0.94}, {"member": "12.3 per nm², or 3 for each (1×1) cell of the unreconstructed face", "r²SCAN+rVV10": 0.84, "RPA": 0.86, "RPA+rSE": 0.96}], "agreement": {"margin": 0.03, "all methods": {"on_each_member's_sign": {"agree": 6, "disagree": 0}, "on_each_pair's_order": {"agree": 11, "disagree": 0, "too_close_to_tell": 4}}, "RPA against r²SCAN+rVV10": {"on_each_member's_sign": {"agree": 6, "disagree": 0}, "on_each_pair's_order": {"agree": 12, "disagree": 0, "too_close_to_tell": 3}, "mean_difference": 0.0317, "mean_absolute_difference_as_percent_of_the_mean_size": 4.3, "mean_absolute_difference_in_changes_between_members_as_percent_of_their_mean_size": 23.7}, "RPA+rSE against r²SCAN+rVV10": {"on_each_member's_sign": {"agree": 6, "disagree": 0}, "on_each_pair's_order": {"agree": 12, "disagree": 0, "too_close_to_tell": 3}, "mean_difference": 0.123, "mean_absolute_difference_as_percent_of_the_mean_size": 16.8, "mean_absolute_difference_in_changes_between_members_as_percent_of_their_mean_size": 16.7}}}]}